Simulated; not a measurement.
{"series": "The wires of Ta (bcc) along [111]", "what_changes": "the diameter, and with it the cross-section's shape and any surplus element", "about": "These values are gathered from the members' own records, and the series may have further members that aren't given here. A pair of members is compared in the methods that have both. The methods disagree on it if two put it in opposite orders, each by more than any stated margin, and it's otherwise too close to tell if one is within that margin. Signs are counted likewise. A percentage is null where the mean size is within the margin. Agreement between methods doesn't show that they're right.", "quantities": [{"quantity": "the ballistic conductance per area along [111], in 1/(fΩ m²)", "methods_and_checks": [{"for": ["0.49 nm, of Ta3", "0.75 nm, of Ta7", "0.98 nm, of Ta12", "1.24 nm, of Ta19", "1.73 nm, of Ta37"], "about": "Plane-wave DFT in VASP, for perfect, free-standing cuts through the crystal, relaxed in r²SCAN in their shortest repeat, and scaled to each other method's lattice. PBEsol+SOC has spin–orbit coupling. Sizes are nominal. The ballistic conductance counts the open channels at 300 K, and isn't a resistivity. It hasn't been checked against measurements."}, {"for": ["0.57 nm, of Ta4", "1.97 nm, of Ta48"], "about": "Plane-wave DFT in VASP, for perfect, free-standing cuts through the crystal, relaxed in r²SCAN in their shortest repeat, and scaled to each other method's lattice. Sizes are nominal. The ballistic conductance counts the open channels at 300 K, and isn't a resistivity. It hasn't been checked against measurements."}], "members": [{"member": "0.49 nm, of Ta3", "note": "It has moments in r²SCAN, unlike the bulk in these runs. r²SCAN tends to overestimate a metal's moments, so they may be too large or spurious. The methods differ by over half on the largest moment, which is part of their spread. In r²SCAN two starts ended in different states of the spins, and this is the lowest that we found. PBEsol's state has some spin, which PBEsol+SOC leaves out, so their difference needn't have the size, or even the sign, of spin–orbit coupling's own effect.", "r²SCAN": 1.43, "PBEsol": 1.35, "RPBE": 1.39, "PBEsol+SOC": 1.36}, {"member": "0.57 nm, of Ta4", "note": "An atom moved by 0.8 Å from the ideal cut, so this has partly rebuilt itself, and may no longer have the named faces or the crystal's packing. It has moments in r²SCAN, unlike the bulk in these runs. r²SCAN tends to overestimate a metal's moments, so they may be too large or spurious.", "r²SCAN": 1.36, "PBEsol": 1.67, "RPBE": 1.54}, {"member": "0.75 nm, of Ta7", "note": "It has moments in r²SCAN, unlike the bulk in these runs. r²SCAN tends to overestimate a metal's moments, so they may be too large or spurious. The methods differ by over half on the largest moment, which is part of their spread.", "r²SCAN": 0.983, "PBEsol": 1.58, "RPBE": 1.51, "PBEsol+SOC": 1.55}, {"member": "0.98 nm, of Ta12", "note": "It has moments in r²SCAN, unlike the bulk in these runs. r²SCAN tends to overestimate a metal's moments, so they may be too large or spurious. The methods differ by over half on the largest moment, which is part of their spread.", "r²SCAN": 0.947, "PBEsol": 1.36, "RPBE": 1.03, "PBEsol+SOC": 1.17}, {"member": "1.24 nm, of Ta19", "note": "It has moments in r²SCAN, unlike the bulk in these runs. r²SCAN tends to overestimate a metal's moments, so they may be too large or spurious. The methods differ by over half on the largest moment, which is part of their spread.", "r²SCAN": 0.745, "PBEsol": 0.894, "RPBE": 0.876, "PBEsol+SOC": 0.896}, {"member": "1.73 nm, of Ta37", "note": "It has moments in r²SCAN, unlike the bulk in these runs. r²SCAN tends to overestimate a metal's moments, so they may be too large or spurious. The methods differ by over half on the largest moment, which is part of their spread. Its moments gain only 13 meV, on few k-points, and weren't checked on denser ones, which removed some such gains in other wires.", "r²SCAN": 0.705, "PBEsol": 0.764, "RPBE": 0.76, "PBEsol+SOC": 0.705}, {"member": "1.97 nm, of Ta48", "note": "It has moments in r²SCAN, unlike the bulk in these runs. r²SCAN tends to overestimate a metal's moments, so they may be too large or spurious. The largest moment in r²SCAN was 0.15 μB in the relaxation, and 0.01 μB in a final run from those moments, with a narrower smearing and denser k-points, so the moments are unsure. The methods differ by over half on the largest moment, which is part of their spread. In r²SCAN two starts ended in different states of the spins. ", "r²SCAN": 0.597, "PBEsol": 0.701, "RPBE": 0.641}], "agreement": {"margin": 0.05, "all methods": {"on_each_member's_sign": {"agree": 7, "disagree": 0}, "on_each_pair's_order": {"agree": 15, "disagree": 2, "too_close_to_tell": 4}}, "PBEsol against r²SCAN": {"on_each_member's_sign": {"agree": 7, "disagree": 0}, "on_each_pair's_order": {"agree": 16, "disagree": 2, "too_close_to_tell": 3}, "mean_difference": 0.222, "mean_absolute_difference_as_percent_of_the_mean_size": 25.3, "mean_absolute_difference_in_changes_between_members_as_percent_of_their_mean_size": 72.8}, "RPBE against r²SCAN": {"on_each_member's_sign": {"agree": 7, "disagree": 0}, "on_each_pair's_order": {"agree": 16, "disagree": 2, "too_close_to_tell": 3}, "mean_difference": 0.14, "mean_absolute_difference_as_percent_of_the_mean_size": 15.7, "mean_absolute_difference_in_changes_between_members_as_percent_of_their_mean_size": 50.6}, "PBEsol+SOC against r²SCAN": {"on_each_member's_sign": {"agree": 5, "disagree": 0}, "on_each_pair's_order": {"agree": 7, "disagree": 1, "too_close_to_tell": 2}, "mean_difference": 0.174, "mean_absolute_difference_as_percent_of_the_mean_size": 21.0, "mean_absolute_difference_in_changes_between_members_as_percent_of_their_mean_size": 88.7}}}, {"quantity": "the excess energy over the bulk and any surplus element, for the nominal surface, in J/m²", "methods_and_checks": [{"for": ["0.49 nm, of Ta3", "0.75 nm, of Ta7", "0.98 nm, of Ta12", "1.24 nm, of Ta19", "1.73 nm, of Ta37"], "about": "Plane-wave DFT in VASP, for perfect, free-standing cuts through the crystal, relaxed in r²SCAN in their shortest repeat, and scaled to each other method's lattice. PBEsol+SOC has spin–orbit coupling. Sizes are nominal. The ballistic conductance counts the open channels at 300 K, and isn't a resistivity. It hasn't been checked against measurements."}, {"for": ["0.57 nm, of Ta4", "1.97 nm, of Ta48"], "about": "Plane-wave DFT in VASP, for perfect, free-standing cuts through the crystal, relaxed in r²SCAN in their shortest repeat, and scaled to each other method's lattice. Sizes are nominal. The ballistic conductance counts the open channels at 300 K, and isn't a resistivity. It hasn't been checked against measurements."}], "members": [{"member": "0.49 nm, of Ta3", "note": "It has moments in r²SCAN, unlike the bulk in these runs. r²SCAN tends to overestimate a metal's moments, so they may be too large or spurious. The methods differ by over half on the largest moment, which is part of their spread. In r²SCAN two starts ended in different states of the spins, and this is the lowest that we found. PBEsol's state has some spin, which PBEsol+SOC leaves out, so their difference needn't have the size, or even the sign, of spin–orbit coupling's own effect.", "r²SCAN": 2.95, "PBEsol": 3.05, "RPBE": 2.56}, {"member": "0.57 nm, of Ta4", "note": "An atom moved by 0.8 Å from the ideal cut, so this has partly rebuilt itself, and may no longer have the named faces or the crystal's packing. It has moments in r²SCAN, unlike the bulk in these runs. r²SCAN tends to overestimate a metal's moments, so they may be too large or spurious.", "r²SCAN": 2.95, "PBEsol": 3.05, "RPBE": 2.56}, {"member": "0.75 nm, of Ta7", "note": "It has moments in r²SCAN, unlike the bulk in these runs. r²SCAN tends to overestimate a metal's moments, so they may be too large or spurious. The methods differ by over half on the largest moment, which is part of their spread.", "r²SCAN": 2.76, "PBEsol": 2.84, "RPBE": 2.41}, {"member": "0.98 nm, of Ta12", "note": "It has moments in r²SCAN, unlike the bulk in these runs. r²SCAN tends to overestimate a metal's moments, so they may be too large or spurious. The methods differ by over half on the largest moment, which is part of their spread.", "r²SCAN": 2.73, "PBEsol": 2.81, "RPBE": 2.39}, {"member": "1.24 nm, of Ta19", "note": "It has moments in r²SCAN, unlike the bulk in these runs. r²SCAN tends to overestimate a metal's moments, so they may be too large or spurious. The methods differ by over half on the largest moment, which is part of their spread.", "r²SCAN": 2.69, "PBEsol": 2.77, "RPBE": 2.35}, {"member": "1.73 nm, of Ta37", "note": "It has moments in r²SCAN, unlike the bulk in these runs. r²SCAN tends to overestimate a metal's moments, so they may be too large or spurious. The methods differ by over half on the largest moment, which is part of their spread. Its moments gain only 13 meV, on few k-points, and weren't checked on denser ones, which removed some such gains in other wires.", "r²SCAN": 2.67, "PBEsol": 2.73, "RPBE": 2.33}, {"member": "1.97 nm, of Ta48", "note": "It has moments in r²SCAN, unlike the bulk in these runs. r²SCAN tends to overestimate a metal's moments, so they may be too large or spurious. The largest moment in r²SCAN was 0.15 μB in the relaxation, and 0.01 μB in a final run from those moments, with a narrower smearing and denser k-points, so the moments are unsure. The methods differ by over half on the largest moment, which is part of their spread. In r²SCAN two starts ended in different states of the spins. ", "r²SCAN": 2.67, "PBEsol": 2.73, "RPBE": 2.33}], "agreement": {"margin": 0.03, "all methods": {"on_each_member's_sign": {"agree": 7, "disagree": 0}, "on_each_pair's_order": {"agree": 16, "disagree": 0, "too_close_to_tell": 5}}, "PBEsol against r²SCAN": {"on_each_member's_sign": {"agree": 7, "disagree": 0}, "on_each_pair's_order": {"agree": 16, "disagree": 0, "too_close_to_tell": 5}, "mean_difference": 0.08, "mean_absolute_difference_as_percent_of_the_mean_size": 2.9, "mean_absolute_difference_in_changes_between_members_as_percent_of_their_mean_size": 13.6}, "RPBE against r²SCAN": {"on_each_member's_sign": {"agree": 7, "disagree": 0}, "on_each_pair's_order": {"agree": 16, "disagree": 0, "too_close_to_tell": 5}, "mean_difference": -0.356, "mean_absolute_difference_as_percent_of_the_mean_size": 12.8, "mean_absolute_difference_in_changes_between_members_as_percent_of_their_mean_size": 17.7}}}]}